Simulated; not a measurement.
{"material": "Fd-3m Si(100) on P6₃/mmc SrAgP(10-10)", "family": "junctions of semiconductors and insulators", "design": {"substrate": "SrAgP", "film": "Si", "fit": 1}, "method": "One abrupt interface between two stoichiometric slabs in vacuum, at 0 K, with the film strained to the substrate. Each crystal was relaxed beforehand in r²SCAN+rVV10 in VASP. The learned potential PET-MAD ranked its faces and endings, and with D3 chose the arrangement, and but for a ferromagnet set the film's thinning and inner displacements and each slab's far face, which DFT holds as they are. r²SCAN+rVV10 in our DFT code (PAW, 480 eV, dipole correction) relaxed up to 6 Å on each side of the interface, and the same atoms of each slab alone, for up to three pairs of endings. The values are those of the pair with the highest work of separation less what its two cuts cost in the potential. Band edges are those of the unstrained bulk crystals in HSE06, plus any spin–orbit shift from r²SCAN in VASP, lined up by the atoms' potentials in each slab's middle, and followed to the interface along any field there.", "check_against_measurements": {"summary": "The valence offsets were compared with published measurements on 103 pairs, whatever face was measured, and the conduction offsets on 40, many of them derived from measured gaps. They were 0.91 and 0.93 eV off (root mean square). Half of the valence offsets were within 0.38 eV, but 19 missed by over 1 eV, and the worst by 3.9 eV. Sorted afterwards, those with a face that is said to be made neutral by a partly filled plane, or with a warning of a field, did no better than predicting no change, and those with a gap of over 6 eV were about 1.2 eV off. The work and the dipole are unchecked. About a fifth of the library was added after this comparison: most of its magnets, ordered alloys and semimetals, every crystal of over 24 atoms, and those with Pr, Nd or a noble gas.", "properties": {"valence offset": {"bar": "missed, with a mean error in a change of 0.92 eV, against a bar of 0.35 and 1.76 for predicting no change", "least_change_taken_as_resolved": "0.95 eV"}, "conduction offset": {"bar": "missed, with a mean error in a change of 0.70 eV, against a bar of 0.35 and 1.42 for predicting no change", "least_change_taken_as_resolved": "0.95 eV"}}}, "warnings": ["Nothing tests whether the two crystals would react, or whether this interface could be grown. Other faces, endings or oxygen contents can give very different values."], "caution": "Some of these results are doubtful; see the notes after them.", "substrate": {"formula": "SrAgP", "space_group": "P6_3/mmc", "lattice_lengths_A": [4.394, 4.394, 8.251], "face": "(10-10)", "cells_in_the_ending": 1, "outer_planes_before_relaxing": "Ag, P at 1.3 Å, Sr₂ at 2.5 Å", "hse06_gap_eV": 0.94, "spin_orbit_coupling_included": true, "bare_ionisation_energy_eV": 3.63, "bare_electron_affinity_eV": 2.69}, "film": {"formula": "Si", "space_group": "Fd-3m", "lattice_lengths_A": [5.431, 5.431, 5.431], "face": "(100)", "cells_in_the_ending": 1, "outer_planes_before_relaxing": "Si, Si at 1.4 Å, Si at 2.7 Å", "hse06_gap_eV": 1.12, "spin_orbit_coupling_included": false, "bare_ionisation_energy_eV": 5.2, "bare_electron_affinity_eV": 4.08}, "fit": "5 cells of Si(100) on 2 of SrAgP(10-10), with [031] along [0001], in 72.5 Å² and 167 atoms; the film is strained by +2.3% and −3.9% in the plane and +0.8% along its normal", "values": {"valence_offset_eV": -0.49, "conduction_offset_eV": -0.31, "work_of_separation_J_per_m2": 1.76, "shortest_distance_across_A": 2.28, "interface_dipole_eV": 1.08, "alignment": "staggered (type II), with the lower conduction edge in Si and the higher valence edge in SrAgP"}, "standard_errors": {}, "definitions": {"valence_offset_eV": "The film's valence edge less the substrate's.", "conduction_offset_eV": "The film's conduction edge less the substrate's.", "work_of_separation_J_per_m2": "The energy to part the interface into two relaxed slabs, with the film still strained.", "shortest_distance_across_A": "The shortest distance between an atom of the substrate and one of the film.", "interface_dipole_eV": "How far joining raises the film's levels against the substrate's, from where a common vacuum level puts them."}, "search": ["the learned potential PET-MAD, with D3's dispersion, relaxed 32 placings, and has a work of separation of 1.80 J/m² for this one", "SrAgP ends, before relaxing and in one cell of its face, in Ag, P at 1.3 Å, Sr₂ at 2.5 Å", "Si ends, before relaxing and in one cell of its face, in Si, Si at 1.4 Å, Si at 2.7 Å"], "other_endings": [], "bonding": "shortest distance across 2.28 Å (Si–P, the film's atom first); contacts within 1.17 times their covalent radii and 0.7 Å of both atoms' shortest: Si–P 2.8 per nm² at 2.28–2.29 Å, Si–Ag 8.3 per nm² at 2.58–2.97 Å, Si–Sr 2.8 per nm² at 3.14–3.20 Å", "structure": {"cell_A": [[0.0, 8.251, 0.0], [-8.788, 0.0, 0.0], [0.0, 0.0, 60.48]], "symbols": "Ag P Sr Sr Ag P Ag P Sr Sr Ag P Ag P Sr Sr Ag P Ag P Sr Sr Ag P Ag P Sr Sr Ag P Ag P Sr Sr P Ag Ag P Sr Sr Ag P Ag P Sr Sr Ag P Ag P Sr Sr Ag P Ag P Sr Sr Ag P Ag P Sr Sr Ag P Ag P Sr Sr P Ag Si Si Si Si Si Si Si Si Si Si Si Si Si Si Si Si Si H H Si Si Si Si Si Si Si Si Si Si Si Si Si Si Si Si Si H H Si Si Si Si Si Si Si Si Si Si Si Si Si Si Si Si Si H H Si Si Si Si Si Si Si Si Si Si Si Si Si Si Si Si Si H H Si Si Si Si Si Si Si Si Si Si Si Si Si Si Si Si Si H H", "substrate_atoms": 72, "positions_from_the_learned_potential_A": [[-2.2, 6.19, 6.8], [-4.39, 6.18, 7.79], [-2.19, 0.01, 9.12], [-2.2, 4.12, 9.11], [-0.0, 6.19, 10.32], [-0.0, 2.06, 10.21], [-2.19, 2.06, 11.58], [-2.2, 6.19, 11.58], [-0.0, 0.0, 12.84], [-0.0, 4.13, 12.84], [-2.2, 6.19, 14.11], [-2.2, 2.06, 14.11], [-4.39, 2.06, 15.38], [-4.39, 6.19, 15.38], [-2.2, 0.0, 16.65], [-2.2, 4.13, 16.65], [-0.0, 6.19, 17.92], [-0.0, 2.06, 17.92], [-2.2, 2.06, 19.18], [-2.2, 6.19, 19.18], [-0.0, 0.0, 20.45], [-0.0, 4.13, 20.45], [-2.2, 6.19, 21.72], [-2.2, 2.06, 21.72], [-4.39, 2.06, 22.99], [-4.39, 6.19, 22.99], [-2.2, 0.0, 24.26], [-2.2, 4.13, 24.26], [-8.78, 6.07, 25.51], [-0.03, 2.04, 25.51], [-2.3, 2.21, 26.76], [-2.21, 6.07, 26.83], [-4.46, 8.22, 27.99], [-4.78, 4.2, 28.46], [-2.25, 1.76, 29.16], [-2.45, 6.0, 29.47], [-6.59, 6.19, 6.8], [-8.79, 6.18, 7.79], [-6.59, 0.01, 9.12], [-6.59, 4.12, 9.11], [-4.4, 6.19, 10.32], [-4.39, 2.06, 10.21], [-6.59, 2.06, 11.58], [-6.59, 6.19, 11.58], [-4.39, 0.0, 12.84], [-4.39, 4.13, 12.84], [-6.59, 6.19, 14.11], [-6.59, 2.06, 14.11], [-8.79, 2.06, 15.38], [-8.79, 6.19, 15.38], [-6.59, 0.0, 16.65], [-6.59, 4.13, 16.65], [-4.39, 6.19, 17.92], [-4.39, 2.06, 17.92], [-6.59, 2.06, 19.18], [-6.59, 6.19, 19.18], [-4.39, 0.0, 20.45], [-4.39, 4.13, 20.45], [-6.59, 6.19, 21.72], [-6.59, 2.06, 21.72], [-8.79, 2.06, 22.99], [-8.79, 6.19, 22.99], [-6.59, 0.0, 24.26], [-6.59, 4.13, 24.26], [-4.4, 6.07, 25.56], [-4.41, 2.03, 25.49], [-6.59, 2.07, 26.73], [-6.61, 6.1, 26.78], [-0.04, 8.11, 27.89], [-0.08, 4.02, 28.17], [-6.65, 1.84, 29.24], [-0.17, 1.53, 30.45], [-2.39, 2.94, 52.74], [-3.28, 4.59, 51.37], [-5.04, 3.76, 50.04], [-4.16, 2.11, 48.64], [-2.4, 2.94, 47.3], [-3.28, 4.59, 45.91], [-5.04, 3.76, 44.57], [-4.16, 2.11, 43.17], [-2.4, 2.94, 41.83], [-3.28, 4.59, 40.43], [-5.04, 3.76, 39.09], [-4.16, 2.11, 37.69], [-2.4, 2.94, 36.35], [-3.32, 4.56, 34.96], [-5.07, 3.82, 33.54], [-4.09, 2.22, 32.12], [-2.5, 3.39, 30.72], [-1.43, 3.57, 53.65], [-3.34, 2.33, 53.68], [-7.67, 4.59, 52.74], [-8.55, 6.24, 51.37], [-1.52, 5.41, 50.04], [-0.64, 3.76, 48.64], [-7.67, 4.59, 47.3], [-8.55, 6.24, 45.91], [-1.52, 5.41, 44.57], [-0.64, 3.76, 43.17], [-7.67, 4.59, 41.83], [-8.55, 6.24, 40.43], [-1.52, 5.41, 39.09], [-0.64, 3.76, 37.69], [-7.67, 4.59, 36.35], [-8.59, 6.22, 34.98], [-1.62, 5.42, 33.64], [-0.62, 3.89, 32.15], [-7.9, 5.19, 30.87], [-6.7, 5.22, 53.65], [-8.62, 3.98, 53.68], [-0.63, 7.89, 52.74], [-1.52, 1.29, 51.37], [-3.28, 0.46, 50.04], [-2.4, 7.06, 48.64], [-0.64, 7.89, 47.3], [-1.52, 1.29, 45.91], [-3.28, 0.46, 44.57], [-2.4, 7.06, 43.17], [-0.64, 7.89, 41.83], [-1.52, 1.29, 40.43], [-3.28, 0.46, 39.09], [-2.4, 7.06, 37.69], [-0.64, 7.89, 36.35], [-1.44, 1.34, 34.95], [-3.21, 0.59, 33.59], [-2.45, 7.09, 32.25], [-0.37, 7.24, 31.09], [-8.46, 0.27, 53.65], [-1.58, 7.28, 53.68], [-5.91, 1.29, 52.74], [-6.79, 2.94, 51.37], [-8.55, 2.11, 50.04], [-7.67, 0.46, 48.64], [-5.91, 1.29, 47.3], [-6.79, 2.94, 45.91], [-8.55, 2.11, 44.57], [-7.67, 0.46, 43.17], [-5.91, 1.29, 41.83], [-6.79, 2.94, 40.43], [-8.55, 2.11, 39.09], [-7.67, 0.46, 37.69], [-5.91, 1.29, 36.35], [-6.77, 2.97, 34.92], [-8.5, 2.17, 33.54], [-7.56, 0.39, 32.31], [-5.62, 0.81, 31.0], [-4.94, 1.92, 53.65], [-6.86, 0.68, 53.68], [-4.15, 6.24, 52.74], [-5.04, 7.89, 51.37], [-6.79, 7.06, 50.04], [-5.92, 5.41, 48.64], [-4.16, 6.24, 47.3], [-5.04, 7.89, 45.91], [-6.79, 7.06, 44.57], [-5.92, 5.41, 43.17], [-4.16, 6.24, 41.83], [-5.04, 7.89, 40.43], [-6.79, 7.06, 39.09], [-5.92, 5.41, 37.69], [-4.16, 6.24, 36.35], [-4.96, 7.93, 34.97], [-6.76, 7.05, 33.78], [-5.94, 5.55, 32.18], [-4.43, 6.85, 30.89], [-3.18, 6.87, 53.65], [-5.1, 5.63, 53.68]], "relaxed_positions_A": [[-2.2, 6.19, 6.8], [-4.39, 6.18, 7.79], [-2.19, 0.01, 9.12], [-2.2, 4.12, 9.11], [-0.0, 6.19, 10.32], [-0.0, 2.06, 10.21], [-2.19, 2.06, 11.58], [-2.2, 6.19, 11.58], [0.0, 0.0, 12.84], [0.0, 4.13, 12.84], [-2.2, 6.19, 14.11], [-2.2, 2.06, 14.11], [-4.39, 2.06, 15.38], [-4.39, 6.19, 15.38], [-2.2, 0.0, 16.65], [-2.2, 4.13, 16.65], [0.0, 6.19, 17.92], [0.0, 2.06, 17.92], [-2.2, 2.06, 19.18], [-2.2, 6.19, 19.18], [0.0, 0.0, 20.45], [0.0, 4.13, 20.45], [-2.2, 6.19, 21.72], [-2.2, 2.06, 21.72], [-4.39, 2.06, 22.99], [-4.39, 6.19, 22.99], [-2.2, 0.0, 24.26], [-2.2, 4.13, 24.26], [-8.81, 6.1, 25.52], [-0.01, 2.02, 25.52], [-2.2, 2.1, 26.76], [-2.21, 6.11, 26.91], [-4.46, 8.19, 27.97], [-4.64, 4.09, 28.2], [-2.29, 1.77, 29.21], [-2.56, 5.84, 29.54], [-6.59, 6.19, 6.8], [-8.79, 6.18, 7.79], [-6.59, 0.01, 9.12], [-6.59, 4.12, 9.11], [-4.4, 6.19, 10.32], [-4.39, 2.06, 10.21], [-6.59, 2.06, 11.58], [-6.59, 6.19, 11.58], [-4.39, 0.0, 12.84], [-4.39, 4.13, 12.84], [-6.59, 6.19, 14.11], [-6.59, 2.06, 14.11], [-8.79, 2.06, 15.38], [-8.79, 6.19, 15.38], [-6.59, 0.0, 16.65], [-6.59, 4.13, 16.65], [-4.39, 6.19, 17.92], [-4.39, 2.06, 17.92], [-6.59, 2.06, 19.18], [-6.59, 6.19, 19.18], [-4.39, 0.0, 20.45], [-4.39, 4.13, 20.45], [-6.59, 6.19, 21.72], [-6.59, 2.06, 21.72], [-8.79, 2.06, 22.99], [-8.79, 6.19, 22.99], [-6.59, 0.0, 24.26], [-6.59, 4.13, 24.26], [-4.38, 6.11, 25.54], [-4.39, 2.07, 25.52], [-6.61, 2.0, 26.71], [-6.6, 6.1, 26.78], [0.07, 8.03, 27.99], [-0.02, 4.05, 28.14], [-6.68, 1.93, 29.22], [-0.19, 1.64, 30.48], [-2.38, 3.22, 52.74], [-3.27, 4.87, 51.38], [-5.02, 4.04, 50.04], [-4.15, 2.39, 48.64], [-2.39, 3.21, 47.31], [-3.27, 4.87, 45.91], [-5.02, 4.04, 44.57], [-4.15, 2.39, 43.17], [-2.39, 3.21, 41.83], [-3.27, 4.87, 40.43], [-5.02, 4.04, 39.09], [-4.15, 2.39, 37.7], [-2.39, 3.21, 36.36], [-3.35, 4.82, 34.96], [-5.08, 4.05, 33.52], [-4.07, 2.43, 32.16], [-2.49, 3.48, 30.72], [-1.41, 3.85, 53.65], [-3.33, 2.61, 53.68], [-7.65, 4.87, 52.74], [-8.54, 6.52, 51.38], [-1.51, 5.69, 50.04], [-0.63, 4.04, 48.64], [-7.66, 4.86, 47.31], [-8.54, 6.52, 45.91], [-1.51, 5.69, 44.57], [-0.63, 4.04, 43.17], [-7.66, 4.86, 41.83], [-8.54, 6.52, 40.43], [-1.51, 5.69, 39.09], [-0.63, 4.04, 37.7], [-7.66, 4.86, 36.36], [-8.62, 6.46, 34.97], [-1.62, 5.61, 33.62], [-0.63, 4.1, 32.1], [-7.96, 5.51, 30.86], [-6.69, 5.5, 53.65], [-8.6, 4.26, 53.68], [-0.62, 8.17, 52.74], [-1.51, 1.57, 51.38], [-3.27, 0.74, 50.04], [-2.39, 7.34, 48.64], [-0.63, 8.17, 47.31], [-1.51, 1.57, 45.91], [-3.27, 0.74, 44.57], [-2.39, 7.34, 43.17], [-0.63, 8.17, 41.83], [-1.51, 1.57, 40.43], [-3.27, 0.74, 39.09], [-2.39, 7.34, 37.7], [-0.63, 8.17, 36.36], [-1.44, 1.6, 34.94], [-3.19, 0.82, 33.62], [-2.5, 7.3, 32.26], [-0.32, 7.48, 31.39], [-8.44, 0.55, 53.65], [-1.57, 7.56, 53.68], [-5.9, 1.57, 52.74], [-6.78, 3.22, 51.38], [-8.54, 2.39, 50.04], [-7.66, 0.74, 48.64], [-5.9, 1.56, 47.31], [-6.78, 3.22, 45.91], [-8.54, 2.39, 44.57], [-7.66, 0.74, 43.17], [-5.9, 1.56, 41.83], [-6.78, 3.22, 40.43], [-8.54, 2.39, 39.09], [-7.66, 0.74, 37.7], [-5.9, 1.56, 36.36], [-6.76, 3.24, 34.95], [-8.48, 2.45, 33.56], [-7.46, 0.68, 32.38], [-5.56, 1.0, 30.97], [-4.93, 2.2, 53.65], [-6.85, 0.96, 53.68], [-4.14, 6.52, 52.74], [-5.02, 8.17, 51.38], [-6.78, 7.34, 50.04], [-5.9, 5.69, 48.64], [-4.14, 6.52, 47.31], [-5.02, 8.17, 45.91], [-6.78, 7.34, 44.57], [-5.9, 5.69, 43.17], [-4.14, 6.52, 41.83], [-5.02, 8.17, 40.43], [-6.78, 7.34, 39.09], [-5.9, 5.69, 37.7], [-4.14, 6.52, 36.36], [-4.96, 8.19, 34.98], [-6.76, 7.25, 33.79], [-5.97, 5.78, 32.17], [-4.43, 7.0, 30.88], [-3.17, 7.15, 53.65], [-5.09, 5.91, 53.68]], "largest_force_eV_per_A": 0.034}, "notes_on_the_results": {"known_limit": "The crystals have begun to react or mix, which the values include, where atoms have lost at least half of their shortest bonds to their own crystal and are bonded to the other: 1 Ag of SrAgP (from P to Si). Our DFT code often warns that a k-mesh, which is shifted off Γ, lacks the crystal's symmetry. For 107 bulk crystals with that warning, the HSE06 gaps were within 0.1 eV of VASP's. Its effect on the slabs is untested. A slab of diamond, Si, Ge or a Si–Ge alloy has its far face, away from the interface, capped with hydrogen, which the counts of atoms include.", "warnings": ["Alone, the slab of Si has states deep in its gap, as a face that isn't fully reconstructed does. Its bare levels, the dipole and the work may therefore be far from a real surface's.", "The joined cell has next to no gap in r²SCAN, so the offsets depend on how the states there are filled.", "The interface has rearranged, moving an atom of Ag in SrAgP by 4.9 Å. The work includes that, and another search could end elsewhere."]}, "run_times": ["structure search with the learned potential PET-MAD and D3 (167 atoms): 323 s on 16 vCPUs (Intel Xeon).", "r²SCAN+rVV10 potentials and edges of a bulk crystal in our DFT code, 2 runs (2 to 6 atoms): 4 to 5 s each on 16 vCPUs (AMD EPYC, Intel Xeon).", "HSE06 band edges of a bulk crystal in our DFT code, 2 runs (2 to 6 atoms): 6 to 20 s each on 16 vCPUs (Intel Xeon).", "r²SCAN+rVV10 relaxation of a slab in our DFT code, 3 runs (72 to 167 atoms): 59 to 379 s each on 16 vCPUs (AMD EPYC, Intel Xeon).", "r²SCAN+rVV10 single point of a slab in our DFT code, 3 runs (72 to 167 atoms): 158 to 272 s each on 16 vCPUs (AMD EPYC, Intel Xeon)."]}